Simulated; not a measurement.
{"formula": "Ra2TeSe", "space_group": "R-3m", "property": "orbital make-up of the electronic states", "method": {"name": "r²SCAN+rVV10, with Löwdin's projections of the states", "program": "our DFT code", "known_error": "In our tests on 61 crystals, our DFT code and VASP agreed within 0.05 eV on a centre and 1 point on a share nine times in ten, but another choice of orbitals often changes a share by 10 to 60% of itself, and typically moves a centre by 0.1 eV, or by 0.3 for an early metal's d and 0.7 for a metal's p."}, "notes": ["Our DFT code projects the states on free atoms' orbitals, made orthogonal by Löwdin's method, and our own script averages over energy, so counts and shares are approximate.", "A shell's centre is the mean energy of the middle 80% of its filled states, over all its element's atoms, and its marks are the means around their 10% and 90% points. Its count includes its share of the bonds, so a formally empty shell has one too.", "Energies are from the valence-band top, and states are counted down to −17 eV. A shell may have gaps between its marks, so its centre is a mean and needn't be a level. Weight in a distant band can pull a mark far out, and the centre too.", "The shares of the highest filled and the lowest empty state are means over any states that are degenerate with them. Those within 0.3 eV can differ, since a flatter band nearby can outweigh that state.", "The rest of the states lies in shells that aren't named, such as most elements' outer s, or in no orbital, as between the atoms. Most metals' empty p shells aren't projected on, so their neighbours' counts and shares take in part of that weight.", "The empty d shell of Ra is projected on for the shares, and not for the counts.", "The d shell of Ra is wide enough to take in part of the neighbours' states, so its weight in the filled states can be too high.", "These states are calculated without spin–orbit coupling, which would split Se 4p and Te 5p.", "The remaining notes are on the crystal's structure and ground state.", "Nearly all the compounds of Ra from which the hull is built are copies of like elements' compounds, so a missing competing phase is likelier than usual.", "The gap in r²SCAN+rVV10 is typically 20 to 30% too narrow, by our tests.", "With spin–orbit coupling a gap in r²SCAN+rVV10 is usually too narrow, so it needn't be nearer the real one than the gap without."], "values": {"filled_shells": {"Te 5s": {"electrons_per_atom": 1.9, "centre_eV": -9.07, "lower_mark_eV": -11.1, "upper_mark_eV": -8.8}, "Te 5p": {"electrons_per_atom": 5.4, "centre_eV": -0.68, "lower_mark_eV": -1.6, "upper_mark_eV": -0.3}, "Se 4p": {"electrons_per_atom": 5.5, "centre_eV": -1.05, "lower_mark_eV": -1.7, "upper_mark_eV": -0.5}}, "shares_within_0.3_eV_of_the_valence_band_top_percent": {"Te 5p": 68, "Se 4p": 19, "Ra 6d": 10, "the rest": 3}, "shares_within_0.3_eV_of_the_conduction_band_bottom_percent": {"Ra 6d": 96, "Te 5p": 1, "Se 4p": 1, "the rest": 2}, "shares_of_the_highest_filled_state_percent": {"Te 5p": 72, "Se 4p": 23, "Ra 6d": 2, "the rest": 3}, "shares_of_the_lowest_empty_state_percent": {"Ra 6d": 99, "the rest": 1}}, "structure": {"cell": {"a": 4.95, "c": 24.321}, "sites": [["Ra", "6c", 0, 0, 0.2451], ["Te", "3a", 0, 0, 0], ["Se", "3b", 0, 0, 0.5]], "relaxed_in": "r²SCAN+rVV10", "starting_structure": "a guess, made by putting other elements into another crystal's structure, with its cell estimated from like compounds, by learned potentials and a fit to DFT's volumes"}, "ground_state": {"method": "r²SCAN+rVV10", "program": "our DFT code", "energy_above_hull_meV_per_atom": 11, "magnetic_order": "none"}, "run_times": {"this_property": ["Our DFT code, r²SCAN+rVV10 single point with density of states, 2 runs (4 atoms, 6×6×6 k-mesh, 13×13×13 k-mesh for the density of states): 23 to 28 s each on 16 vCPUs (Intel Xeon).", "Of these, the runs added for the analysis of the shells (methods run: r²SCAN+rVV10) used 7.5 vCPU-minutes.", "Of these, the runs added for the analysis of the band edges (methods run: r²SCAN+rVV10) used 6.1 vCPU-minutes.", "A calculation may also rest on runs that weren't added for it."]}}